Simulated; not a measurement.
{"formula": "Ba4InP4", "space_group": "P4_2/nmc", "property": "Bader charges", "method": {"name": "r²SCAN+rVV10, with Bader's analysis of the density", "program": "our DFT code", "known_error": "In our tests on over 100 crystals, our DFT code's and VASP's mean charges of an element differed by 0.01 e in the median, and by about 0.3 e at most, in perchlorates, where our DFT code's match a calculation with all the electrons."}, "notes": ["A Bader charge is not an oxidation state: in a salt it's usually smaller, and in an alloy it also counts how the atoms share the space.", "Our own script averages the atoms' charges, and gives any maximum of the density on a bond between two like atoms of a non-metal or metalloid to those atoms.", "Electrons between the atoms, as in an electride, count as an atom's unless the density has a maximum there."], "values": {"mean_charges_e": {"Ba": 1.34, "In": 0.67, "P": -1.51}, "mean_basin_volumes_Å3": {"Ba": 29.5, "In": 18.7, "P": 39.6}}, "structure": {"origin_choice": 2, "cell": {"a": 9.297, "c": 6.829}, "sites": [["Ba", "8g", 0.25, 0.0202, 0.5662], ["In", "2a", 0.75, 0.25, 0.75], ["P", "8g", 0.25, 0.5188, 0.0418]], "relaxed_in": "r²SCAN+rVV10", "starting_structure": "a guess, made by putting other elements into a known structure and scaling its cell"}, "ground_state": {"method": "r²SCAN+rVV10", "program": "our DFT code", "energy_above_hull_meV_per_atom": 117, "magnetic_order": "none"}, "run_times": {"this_property": ["Our DFT code, r²SCAN+rVV10 single point with Bader charges (18 atoms, 160 k-points): 22 s on 16 vCPUs (AMD EPYC)."]}}